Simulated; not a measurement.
{"formula": "RaMn2P2", "space_group": "I4/mmm", "property": "altermagnetism and spin splitting", "method": {"name": "r²SCAN", "program": "dft", "known_error": "Its classing of a given order agreed with a second analysis for all 137 antiferromagnets in our tests, so it is as sure as the calculated order and structure."}, "notes": ["In the calculated order, spins are opposed in all of the Mn–Mn pairs at 2.88 Å and in none at 4.08 Å. The real crystal's pattern can be another.", "The values leave out spin–orbit coupling.", "The remaining notes are on the crystal's structure and ground state.", "Nearly all the compounds of Ra from which the hull is built are copies of like elements' compounds, so a missing competing phase is likelier than usual.", "r²SCAN can choose the wrong magnetic order, or give one to a crystal that really has none."], "caution": "The crystal's structure or ground state is in some doubt; see the notes after the results.", "values": {"is_altermagnet": false, "largest_spin_moment_within_a_sphere_μB": 3.75}, "structure": {"cell": {"a": 4.08, "c": 13.367}, "sites": [["Ra", "2a", 0, 0, 0], ["Mn", "4d", 0, 0.5, 0.25], ["P", "4e", 0, 0, 0.3513]], "relaxed_in": "r²SCAN", "starting_structure": "a guess, made by putting other elements into another crystal's structure, with its cell estimated from like compounds, by learned potentials and a fit to DFT's volumes"}, "ground_state": {"method": "r²SCAN", "program": "dft", "energy_above_hull_meV_per_atom": 0, "magnetic_order": "antiferromagnetic"}, "notes_on_the_results": {"notes": ["It isn't an altermagnet, since an inversion takes one spin's atoms to the other's, which makes the two spins' bands the same at every k-point. None of the orders that were searched is one.", "The remaining notes are on the crystal's structure and ground state.", "Without a U, the gap in r²SCAN of a compound with moments on an open d shell can be several times too narrow."]}}